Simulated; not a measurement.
{"material": "F-43m BAs(110) on Fddd SrN₆(011)", "family": "junctions of semiconductors and insulators", "design": {"substrate": "SrN6", "film": "BAs", "fit": 1}, "method": "One abrupt interface between two stoichiometric slabs in vacuum, at 0 K, with the film strained to the substrate. Indices are on the axes of each space group's standard setting. Each crystal was relaxed beforehand in r²SCAN+rVV10 in VASP. The learned potential PET-MAD ranked its faces and endings, and with D3 chose the arrangement, and but for magnetic metals and some other magnets set the film's thinning and inner displacements and each slab's far face, which DFT holds as they are. r²SCAN+rVV10 in our DFT code (PAW, 480 eV, dipole correction) relaxed up to 6 Å on each side of the interface, and the same atoms of each slab alone, for up to three pairs of endings. The values are those of the pair with the highest work of separation less the cost of its two cuts, which is the potential's less what the bare slabs gain in DFT. Band edges are those of the unstrained bulk crystals in HSE06, plus any spin–orbit shift from r²SCAN in VASP, lined up by the atoms' potentials in each slab's middle, and followed to the interface along any field there.", "check_against_measurements": {"summary": "The valence offsets were compared with published measurements on 103 pairs, whatever face was measured, and the conduction offsets on 40, many of them derived from measured gaps. They were 0.91 and 0.93 eV off (root mean square). Half of the valence offsets were within 0.38 eV, but 19 missed by over 1 eV, and the worst by 3.9 eV. Sorted afterwards, those with a face that is said to be made neutral by a partly filled plane, or with a warning of a field, did no better than predicting no change, and those with a gap of over 6 eV were about 1.2 eV off. The work and the dipole are unchecked. About a fifth of the library was added after this comparison: most of its magnets, ordered alloys and semimetals, every crystal of over 24 atoms, and those with Pr, Nd or a noble gas.", "properties": {"valence offset": {"bar": "missed, with a mean error in a change of 0.92 eV, against a bar of 0.35 and 1.76 for predicting no change", "least_change_taken_as_resolved": "0.95 eV"}, "conduction offset": {"bar": "missed, with a mean error in a change of 0.70 eV, against a bar of 0.35 and 1.42 for predicting no change", "least_change_taken_as_resolved": "0.95 eV"}}}, "known_limit": "Our DFT code often warns that a k-mesh, which is shifted off Γ, lacks the crystal's symmetry. For 107 bulk crystals with that warning, the HSE06 gaps were within 0.1 eV of VASP's. Its effect on the slabs is untested.", "warnings": ["Nothing tests how far the two crystals would react in time, or whether this interface could be grown. Other faces, endings or oxygen contents can give very different values."], "caution": "Some of these results are doubtful; see the notes after them.", "substrate": {"formula": "SrN6", "space_group": "Fddd", "lattice_lengths_A": [6.105, 11.567, 11.611], "face": "(011)", "cells_in_the_ending": 1, "outer_planes_before_relaxing": "N₂, N₂ at 0.5 Å, N₂ at 1.1 Å, Sr₂ at 1.6 Å", "on_the_relaxed_bare_face": "each element's outermost atom lies at a depth of 0.0 Å for N and 1.5 Å for Sr", "hse06_gap_eV": 4.91, "r2scan_rvv10_gap_without_spin_orbit_coupling_eV": 4.04, "spin_orbit_coupling_included": true, "bare_ionisation_energy_eV": 7.14, "bare_electron_affinity_eV": 2.22}, "film": {"formula": "BAs", "space_group": "F-43m", "lattice_lengths_A": [4.78, 4.78, 4.78], "face": "(110)", "cells_in_the_ending": 1, "outer_planes_before_relaxing": "BAs, BAs at 1.7 Å", "on_the_relaxed_bare_face": "each element's outermost atom lies at a depth of 0.0 Å for As and 0.5 Å for B", "note": "The lattice lengths are the unstrained crystal's, and the bare levels the strained film's.", "hse06_gap_eV": 1.75, "r2scan_rvv10_gap_without_spin_orbit_coupling_eV": 1.34, "spin_orbit_coupling_included": true, "bare_ionisation_energy_eV": 5.55, "bare_electron_affinity_eV": 3.8}, "fit": "3 cells of BAs(110) on 1 of SrN₆(011), with [1-1-2] along [100], in 50.0 Å² and 154 atoms; the film is strained by +4.3% and −1.0% in the plane and −0.4% along its normal", "values": {"valence_offset_eV": 3.56, "conduction_offset_eV": 0.4, "work_of_separation_J_per_m2": 0.54, "shortest_distance_across_A": 1.54, "interface_dipole_eV": 1.98, "alignment": "staggered (type II), with the lower conduction edge in SrN₆ and the higher valence edge in BAs"}, "standard_errors": {}, "definitions": {"valence_offset_eV": "The film's valence edge less the substrate's.", "conduction_offset_eV": "The film's conduction edge less the substrate's.", "work_of_separation_J_per_m2": "The energy to part the interface into two relaxed slabs, with the film still strained.", "shortest_distance_across_A": "The shortest distance between an atom of the substrate and one of the film.", "interface_dipole_eV": "How far joining raises the film's levels against the substrate's, from where a common vacuum level puts them."}, "search": ["the learned potential PET-MAD, with D3's dispersion, relaxed 32 placings, and has a work of separation of 0.46 J/m² for this one", "SrN₆ ends, before relaxing and in one cell of its face, in N₂, N₂ at 0.5 Å, N₂ at 1.1 Å, Sr₂ at 1.6 Å", "BAs ends, before relaxing and in one cell of its face, in BAs, BAs at 1.7 Å"], "other_endings": [], "bonding": "shortest distance across 1.54 Å (B–N, the film's atom first); contacts within 1.17 times their covalent radii and 0.7 Å of both atoms' shortest: B–N 4.0 per nm² at 1.54–1.63 Å, As–Sr 4.0 per nm² at 3.28–3.40 Å", "structure": {"cell_A": [[6.105, 0.0, 0.0], [0.0, 8.195, 0.0], [0.0, 0.0, 57.6]], "symbols": "N N N N N N Sr Sr N N N N N N N N N N N N Sr Sr N N N N N N N N N N N N Sr Sr N N N N N N N N N N N N Sr Sr N N N N N N N N N N N N Sr Sr N N N N N N B As B As B As B As B As B As B As B As B As B As B As B As B As B As B As B As B As B As B As B As B As B As B As B As B As B As B As B As B As B As B As B As B As B As B As B As B As B As B As B As B As B As", "substrate_atoms": 70, "positions_from_the_learned_potential_A": [[0.57, 3.42, 7.15], [0.95, 7.52, 7.16], [1.55, 2.92, 7.5], [6.08, 7.01, 7.51], [2.57, 2.42, 7.87], [5.06, 6.51, 7.88], [4.59, 3.97, 8.64], [3.03, 8.06, 8.64], [5.19, 1.39, 9.13], [2.43, 5.48, 9.13], [6.1, 0.88, 9.66], [1.53, 4.98, 9.66], [0.91, 0.36, 10.18], [0.62, 4.45, 10.18], [3.69, 7.64, 11.19], [3.94, 3.55, 11.19], [4.58, 7.1, 11.72], [3.05, 3.01, 11.72], [5.47, 6.59, 12.28], [2.16, 2.49, 12.28], [1.53, 8.15, 12.74], [6.1, 4.05, 12.74], [2.16, 5.61, 13.21], [5.47, 1.51, 13.21], [3.05, 5.08, 13.76], [4.58, 0.98, 13.76], [3.94, 4.52, 14.3], [3.69, 0.42, 14.3], [0.64, 3.6, 15.28], [0.89, 7.69, 15.28], [1.53, 3.04, 15.81], [6.1, 7.14, 15.81], [2.41, 2.51, 16.37], [5.22, 6.6, 16.37], [4.58, 4.07, 16.84], [3.05, 8.16, 16.84], [5.22, 1.53, 17.3], [2.41, 5.63, 17.3], [6.1, 1.0, 17.86], [1.53, 5.09, 17.86], [0.89, 0.44, 18.4], [0.64, 4.54, 18.4], [3.69, 7.71, 19.38], [3.94, 3.61, 19.38], [4.58, 7.15, 19.91], [3.05, 3.05, 19.91], [5.47, 6.62, 20.47], [2.16, 2.52, 20.47], [1.53, 8.18, 20.94], [6.1, 4.08, 20.94], [2.18, 5.64, 21.44], [5.45, 1.53, 21.48], [3.08, 5.16, 22.01], [4.56, 0.97, 22.0], [3.99, 4.69, 22.57], [3.68, 0.38, 22.5], [0.7, 3.76, 23.53], [0.89, 7.75, 23.55], [1.59, 3.16, 24.0], [0.01, 7.26, 24.15], [2.5, 2.6, 24.49], [5.23, 6.82, 24.78], [4.67, 4.31, 25.08], [2.99, 0.05, 24.96], [5.24, 1.65, 25.12], [2.5, 5.77, 25.74], [5.33, 1.49, 26.27], [1.7, 5.0, 26.16], [5.48, 1.27, 27.43], [0.93, 4.22, 26.56], [3.38, 4.71, 49.93], [1.55, 3.93, 50.45], [4.6, 1.81, 48.66], [4.65, 3.85, 48.66], [3.58, 4.54, 46.96], [1.56, 3.87, 46.97], [0.53, 4.53, 45.29], [4.62, 3.87, 45.29], [3.59, 4.53, 43.61], [1.56, 3.87, 43.61], [0.53, 4.53, 41.92], [4.62, 3.87, 41.92], [3.59, 4.53, 40.24], [1.56, 3.87, 40.24], [4.6, 1.8, 38.56], [4.62, 3.87, 38.56], [3.59, 4.53, 36.87], [1.56, 3.87, 36.87], [0.53, 4.53, 35.19], [4.62, 3.87, 35.19], [3.59, 4.53, 33.51], [1.56, 3.87, 33.5], [0.53, 4.54, 31.82], [4.6, 3.88, 31.81], [3.57, 4.53, 30.11], [1.58, 3.87, 30.09], [0.35, 4.7, 28.7], [4.57, 3.93, 28.4], [5.42, 7.44, 49.93], [3.59, 6.66, 50.45], [0.53, 4.54, 48.66], [0.58, 6.58, 48.66], [5.62, 7.27, 46.96], [3.59, 6.6, 46.97], [2.57, 7.27, 45.29], [0.55, 6.6, 45.29], [5.62, 7.27, 43.61], [3.6, 6.6, 43.61], [2.57, 7.27, 41.92], [0.55, 6.6, 41.92], [5.62, 7.27, 40.24], [3.6, 6.6, 40.24], [0.53, 4.53, 38.56], [0.55, 6.6, 38.56], [5.62, 7.27, 36.87], [3.6, 6.6, 36.87], [2.57, 7.27, 35.19], [0.55, 6.6, 35.19], [5.62, 7.27, 33.51], [3.6, 6.6, 33.5], [2.56, 7.28, 31.84], [0.54, 6.61, 31.84], [5.61, 7.31, 30.17], [3.63, 6.58, 30.15], [2.36, 7.44, 28.85], [0.5, 6.72, 28.44], [1.35, 1.98, 49.93], [5.62, 1.2, 50.45], [2.57, 7.27, 48.66], [2.62, 1.12, 48.66], [1.55, 1.81, 46.96], [5.63, 1.14, 46.97], [4.6, 1.8, 45.29], [2.58, 1.13, 45.29], [1.55, 1.8, 43.61], [5.63, 1.13, 43.61], [4.6, 1.8, 41.92], [2.58, 1.13, 41.92], [1.55, 1.8, 40.24], [5.63, 1.13, 40.24], [2.57, 7.27, 38.56], [2.58, 1.13, 38.56], [1.55, 1.8, 36.87], [5.63, 1.13, 36.87], [4.6, 1.8, 35.19], [2.58, 1.13, 35.19], [1.55, 1.8, 33.51], [5.63, 1.13, 33.5], [4.6, 1.82, 31.85], [2.58, 1.15, 31.82], [1.56, 1.81, 30.12], [5.65, 1.16, 30.22], [4.64, 1.85, 28.59], [2.61, 1.17, 28.37]], "relaxed_positions_A": [[0.57, 3.42, 7.15], [0.95, 7.52, 7.16], [1.55, 2.92, 7.5], [6.08, 7.01, 7.51], [2.57, 2.42, 7.87], [5.06, 6.51, 7.88], [4.59, 3.97, 8.64], [3.03, 8.06, 8.64], [5.19, 1.39, 9.13], [2.43, 5.48, 9.13], [6.1, 0.88, 9.66], [1.53, 4.98, 9.66], [0.91, 0.36, 10.18], [0.62, 4.45, 10.18], [3.69, 7.64, 11.19], [3.94, 3.55, 11.19], [4.58, 7.1, 11.72], [3.05, 3.01, 11.72], [5.47, 6.59, 12.28], [2.16, 2.49, 12.28], [1.53, 8.15, 12.74], [6.1, 4.05, 12.74], [2.16, 5.61, 13.21], [5.47, 1.51, 13.21], [3.05, 5.08, 13.76], [4.58, 0.98, 13.76], [3.94, 4.52, 14.3], [3.69, 0.42, 14.3], [0.64, 3.6, 15.28], [0.89, 7.69, 15.28], [1.53, 3.04, 15.81], [6.1, 7.14, 15.81], [2.41, 2.51, 16.37], [5.22, 6.6, 16.37], [4.58, 4.07, 16.84], [3.05, 8.16, 16.84], [5.22, 1.53, 17.3], [2.41, 5.63, 17.3], [6.1, 1.0, 17.86], [1.53, 5.09, 17.86], [0.89, 0.44, 18.4], [0.64, 4.54, 18.4], [3.69, 7.71, 19.38], [3.94, 3.61, 19.38], [4.58, 7.15, 19.91], [3.05, 3.05, 19.91], [5.47, 6.62, 20.47], [2.16, 2.52, 20.47], [1.53, 8.18, 20.94], [6.1, 4.08, 20.94], [2.19, 5.65, 21.34], [5.46, 1.55, 21.5], [3.07, 5.15, 21.94], [4.56, 1.0, 22.01], [3.95, 4.64, 22.51], [3.66, 0.43, 22.5], [0.71, 3.83, 23.51], [0.91, 7.64, 23.53], [1.58, 3.2, 23.99], [-0.02, 7.18, 24.07], [2.45, 2.6, 24.5], [5.15, 6.74, 24.62], [4.64, 4.21, 25.03], [2.96, 0.07, 25.07], [5.27, 1.62, 24.99], [2.46, 5.62, 25.65], [5.32, 1.49, 26.16], [1.76, 4.96, 26.3], [5.42, 1.28, 27.31], [1.06, 4.26, 26.94], [3.4, 4.74, 49.84], [1.57, 3.96, 50.35], [4.62, 1.83, 48.57], [4.67, 3.88, 48.57], [3.6, 4.57, 46.87], [1.58, 3.9, 46.88], [0.55, 4.56, 45.2], [4.64, 3.89, 45.2], [3.61, 4.56, 43.51], [1.58, 3.89, 43.51], [0.55, 4.56, 41.83], [4.64, 3.89, 41.83], [3.61, 4.56, 40.15], [1.58, 3.89, 40.15], [4.62, 1.83, 38.46], [4.64, 3.89, 38.46], [3.61, 4.56, 36.78], [1.58, 3.89, 36.78], [0.55, 4.56, 35.1], [4.64, 3.89, 35.1], [3.61, 4.56, 33.41], [1.58, 3.89, 33.41], [0.56, 4.55, 31.72], [4.63, 3.89, 31.72], [3.61, 4.54, 30.02], [1.59, 3.9, 30.01], [0.48, 4.65, 28.42], [4.6, 3.94, 28.3], [5.44, 7.47, 49.84], [3.61, 6.69, 50.35], [0.55, 4.56, 48.57], [0.6, 6.61, 48.57], [5.64, 7.3, 46.87], [3.61, 6.63, 46.88], [2.59, 7.29, 45.2], [0.57, 6.62, 45.2], [5.64, 7.29, 43.51], [3.62, 6.62, 43.51], [2.59, 7.29, 41.83], [0.57, 6.62, 41.83], [5.64, 7.29, 40.15], [3.62, 6.62, 40.15], [0.55, 4.56, 38.46], [0.57, 6.62, 38.46], [5.64, 7.29, 36.78], [3.62, 6.62, 36.78], [2.59, 7.29, 35.1], [0.57, 6.62, 35.1], [5.64, 7.29, 33.41], [3.62, 6.62, 33.41], [2.57, 7.3, 31.74], [0.56, 6.61, 31.73], [5.63, 7.32, 30.09], [3.65, 6.6, 30.05], [2.37, 7.45, 28.77], [0.5, 6.74, 28.32], [1.37, 2.0, 49.84], [5.64, 1.22, 50.35], [2.59, 7.29, 48.57], [2.64, 1.15, 48.57], [1.57, 1.83, 46.87], [5.65, 1.17, 46.88], [4.62, 1.83, 45.2], [2.6, 1.16, 45.2], [1.57, 1.83, 43.51], [5.65, 1.16, 43.51], [4.62, 1.83, 41.83], [2.6, 1.16, 41.83], [1.57, 1.83, 40.15], [5.65, 1.16, 40.15], [2.59, 7.29, 38.46], [2.6, 1.16, 38.46], [1.57, 1.83, 36.78], [5.65, 1.16, 36.78], [4.62, 1.83, 35.1], [2.6, 1.16, 35.1], [1.57, 1.83, 33.41], [5.65, 1.16, 33.41], [4.62, 1.84, 31.76], [2.61, 1.16, 31.72], [1.57, 1.84, 30.04], [5.67, 1.17, 30.13], [4.64, 1.85, 28.51], [2.62, 1.19, 28.26]], "largest_force_eV_per_A": 0.048}, "notes_on_the_results": {"warnings": ["The joined cell has rearranged, moving an atom of N in SrN₆ by 1.9 Å, and another search could end elsewhere."]}, "run_times": ["structure search with the learned potential PET-MAD and D3 (154 atoms): 553 s on 16 vCPUs (Intel Xeon).", "r²SCAN+rVV10 potentials and edges of a bulk crystal in our DFT code, 2 runs (2 to 14 atoms): 4 to 7 s each on 16 vCPUs (AMD EPYC).", "HSE06 band edges of a bulk crystal in our DFT code, 2 runs (2 to 14 atoms): 8 to 13 s each on 16 vCPUs (AMD EPYC, Intel Xeon).", "r²SCAN+rVV10 relaxation of a slab in our DFT code, 3 runs (70 to 154 atoms): 47 to 272 s each on 16 vCPUs (AMD EPYC).", "r²SCAN+rVV10 single point of a slab in our DFT code, 3 runs (70 to 154 atoms): 31 to 176 s each on 16 vCPUs (AMD EPYC, Intel Xeon)."]}